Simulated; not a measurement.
{"material": "P4/nmm ZrSiSe(001) on I4/mmm Sr₄As₂O(001)", "family": "metals on semiconductors and insulators", "design": {"substrate": "Sr4As2O", "film": "ZrSiSe", "fit": 1}, "method": "One abrupt interface between two stoichiometric slabs in vacuum, at 0 K, with the film strained to the substrate. Indices are on the axes of each space group's standard setting. Each crystal was relaxed beforehand in r²SCAN+rVV10 in VASP. The learned potential PET-MAD ranked its faces and endings, and with D3 chose the arrangement, and but for magnetic metals and some other magnets set the film's thinning and inner displacements and each slab's far face, which DFT holds as they are. r²SCAN+rVV10 in our DFT code (PAW, 480 eV, dipole correction) relaxed up to 6 Å on each side of the interface, and the same atoms of each slab alone, for up to three pairs of endings. The values are those of the pair with the highest work of separation less the cost of its two cuts, which is the potential's less what the bare slabs gain in DFT. Band edges are those of the unstrained bulk crystals in HSE06, plus any spin–orbit shift from r²SCAN in VASP, lined up by the atoms' potentials in each slab's middle, and followed to the interface along any field there.", "check_against_measurements": {"summary": "The barriers were compared with published measurements on 249 pairs, whatever face was measured and with a pair's two barriers related by its measured gap, and were 0.45 eV off for electrons and 0.53 for holes (root mean square), with the largest misses on wide gaps. Their differences between two substrates under one metal beat predicting none, though for electrons only narrowly without the gaps of over 5 eV, but those between two metals on one substrate didn't: they were 0.44 eV off against 0.38, though 70% of those measured at 0.2 eV or more had the right sign. The works were compared with those of 62 pairs, mostly from liquid drops on ceramics or glass and then raised by 28% (the median by which the solid metals' calculated surface energies exceed their liquids' measured surface tensions), and were 0.76 J/m² too high on average, most of all on nitrides, SiC and diamond, and their differences were worse than predicting none (1.04 against 0.54 J/m²). The dipole is unchecked. Where two metals' barriers were calculated to differ by 0.65 eV or more, the measured difference was typically a third of that, so a ranking of metals is the calculation's, and may not hold in real contacts. The 25 electron barriers that were calculated at 0.6 eV or less, with 1.5 eV or more for holes, were 0.5 eV too low on average. About a fifth of the library was added after this comparison: most of its magnets, ordered alloys and semimetals, every crystal of over 24 atoms, and those with Pr, Nd or a noble gas. Eleven electron barriers with those metals, seven of them Cr's, were then 0.77 eV off, or 0.43 without Cr on BN, which was 2.2 eV too low. Three more were stopped unfinished.", "properties": {"electron barrier": {"bar": "missed, with an error in a change of substrate of 0.63 eV, against a bar of 0.40 and 1.31 for predicting no change", "least_change_taken_as_resolved": "0.65 eV"}, "hole barrier": {"bar": "missed, with an error in a change of substrate of 0.80 eV, against a bar of 0.40 and 1.71 for predicting no change", "least_change_taken_as_resolved": "0.8 eV"}}, "failed": {"a barrier's change between two metals on one substrate": "an error of 0.44 eV, against a bar of 0.40 and 0.38 for predicting no change", "work of separation": "an error in a change of 1.04 J/m², against a bar of 0.45 and 0.54 for predicting no change"}}, "known_limit": "Against measurements of liquid metals on crystals with a gap, this method's works of separation did worse than predicting no change. They are those of ideal, clean faces, and can be many times the measured ones, above all on diamond, SiC and nitrides. Our DFT code often warns that a k-mesh, which is shifted off Γ, lacks the crystal's symmetry. For 107 bulk crystals with that warning, the HSE06 gaps were within 0.1 eV of VASP's. Its effect on the slabs is untested.", "warnings": ["Nothing tests how far the two crystals would react in time, or whether this interface could be grown. Other faces, endings or oxygen contents can give very different values."], "caution": "Some of these results are doubtful; see the notes after them.", "substrate": {"formula": "Sr4As2O", "space_group": "I4/mmm", "lattice_lengths_A": [4.839, 4.839, 16.302], "face": "(001)", "cells_in_the_ending": 1, "outer_planes_before_relaxing": "Sr, As at 0.6 Å, Sr₂O at 2.8 Å", "on_the_relaxed_bare_face": "each element's outermost atom lies at a depth of 0.0 Å for Sr, 0.5 Å for As and 2.6 Å for O", "hse06_gap_eV": 1.75, "r2scan_rvv10_gap_without_spin_orbit_coupling_eV": 1.52, "spin_orbit_coupling_included": true, "bare_ionisation_energy_eV": 3.72, "bare_electron_affinity_eV": 1.97}, "film": {"formula": "ZrSiSe", "space_group": "P4/nmm", "lattice_lengths_A": [3.61, 3.61, 8.538], "face": "(001)", "cells_in_the_ending": 1, "outer_planes_before_relaxing": "Se, Zr at 1.0 Å", "on_the_relaxed_bare_face": "each element's outermost atom lies at a depth of 0.0 Å for Se, 1.1 Å for Zr and 3.3 Å for Si", "note": "The lattice lengths are the unstrained crystal's, and the bare levels the strained film's.", "bare_work_function_eV": 4.91}, "fit": "9 cells of ZrSiSe(001) on 5 of Sr₄As₂O(001), with [010] along [2-10], in 117.1 Å² and 213 atoms; the film is strained by −0.1% and −0.1% in the plane and +0.2% along its normal", "values": {"electron_barrier_eV": 1.49, "hole_barrier_eV": 0.26, "work_of_separation_J_per_m2": 0.55, "shortest_distance_across_A": 3.13, "interface_dipole_eV": 1.46}, "standard_errors": {}, "definitions": {"electron_barrier_eV": "The substrate's conduction edge less the Fermi level.", "hole_barrier_eV": "The Fermi level less the substrate's valence edge.", "work_of_separation_J_per_m2": "The energy to part the interface into two relaxed slabs, with the film still strained.", "shortest_distance_across_A": "The shortest distance between an atom of the substrate and one of the film.", "interface_dipole_eV": "How far joining raises the film's levels against the substrate's, from where a common vacuum level puts them."}, "search": ["the learned potential PET-MAD, with D3's dispersion, relaxed 32 placings, and has a work of separation of 0.68 J/m² for this one", "Sr₄As₂O ends, before relaxing and in one cell of its face, in Sr, As at 0.6 Å, Sr₂O at 2.8 Å", "ZrSiSe ends, before relaxing and in one cell of its face, in Se, Zr at 1.0 Å"], "other_endings": [], "bonding": "shortest distance across 3.13 Å (Se–Sr, the film's atom first); contacts within 1.17 times their covalent radii and 0.7 Å of both atoms' shortest: Se–Sr 6.0 per nm² at 3.13–3.41 Å, Zr–Sr 0.9 per nm² at 3.86 Å", "structure": {"cell_A": [[4.839, 9.678, 0.0], [-9.678, 4.839, 0.0], [0.0, 0.0, 53.76]], "symbols": "Sr As Sr Sr O As Sr Sr As Sr Sr O As Sr Sr As Sr Sr O As Sr Sr As Sr Sr O As Sr Sr As Sr Sr O As Sr Sr As Sr Sr O As Sr Sr As Sr Sr O As Sr Sr As Sr Sr O As Sr Sr As Sr Sr O As Sr Sr As Sr Sr O As Sr Sr As Sr Sr O As Sr Sr As Sr Sr O As Sr Sr As Sr Sr O As Sr Sr As Sr Sr O As Sr Sr As Sr Sr O As Sr Se Zr Si Si Zr Se Se Zr Si Si Zr Se Se Zr Si Si Zr Se Se Zr Si Si Zr Se Se Zr Si Si Zr Se Se Zr Si Si Zr Se Se Zr Si Si Zr Se Se Zr Si Si Zr Se Se Zr Si Si Zr Se Se Zr Si Si Zr Se Se Zr Si Si Zr Se Se Zr Si Si Zr Se Se Zr Si Si Zr Se Se Zr Si Si Zr Se Se Zr Si Si Zr Se Se Zr Si Si Zr Se Se Zr Si Si Zr Se Se Zr Si Si Zr Se", "substrate_atoms": 105, "positions_from_the_learned_potential_A": [[-4.84, 4.85, 6.88], [-2.42, 7.25, 7.42], [-2.42, 4.84, 9.61], [-4.84, 7.26, 9.62], [-4.84, 4.84, 9.49], [-2.42, 7.26, 11.87], [-0.0, 9.68, 12.48], [-2.42, 7.26, 14.98], [-4.84, 4.84, 15.59], [-4.84, 7.26, 17.81], [-2.42, 4.84, 17.81], [-2.42, 7.26, 17.81], [-4.84, 4.84, 20.02], [-2.42, 7.26, 20.63], [-4.84, 4.84, 23.13], [-2.42, 7.26, 23.74], [-2.4, 4.83, 26.05], [-4.83, 7.27, 25.94], [-4.83, 4.85, 25.79], [-2.46, 7.33, 28.15], [-0.08, 9.68, 28.78], [-4.84, 9.68, 6.88], [-2.42, 12.09, 7.42], [-2.42, 9.68, 9.61], [-4.84, 12.1, 9.62], [-4.84, 9.68, 9.49], [-2.42, 12.1, 11.87], [-4.84, 4.84, 12.48], [-2.42, 12.1, 14.98], [-4.84, 9.68, 15.59], [-4.84, 12.1, 17.81], [-2.42, 9.68, 17.81], [-2.42, 12.1, 17.81], [-4.84, 9.68, 20.02], [-2.42, 12.1, 20.63], [-4.84, 9.68, 23.13], [-2.42, 12.1, 23.74], [-2.45, 9.7, 25.94], [-4.86, 12.08, 25.96], [-4.84, 9.68, 25.63], [-2.51, 12.09, 28.13], [-4.82, 5.07, 29.01], [0.0, 0.01, 6.88], [-7.26, 7.25, 7.42], [-7.26, 4.84, 9.61], [-0.0, 2.42, 9.62], [-4.84, 14.52, 9.49], [-7.26, 7.26, 11.87], [-4.84, 9.68, 12.48], [-7.26, 7.26, 14.98], [0.0, 0.0, 15.59], [0.0, 2.42, 17.81], [-7.26, 4.84, 17.81], [-7.26, 7.26, 17.81], [0.0, 0.0, 20.02], [-7.26, 7.26, 20.63], [-9.68, 4.84, 23.13], [-7.26, 7.26, 23.74], [-7.26, 4.84, 26.01], [0.01, 2.41, 26.03], [-4.84, 14.5, 25.77], [-7.17, 7.26, 28.18], [-4.7, 9.58, 29.13], [0.0, 4.85, 6.88], [2.42, 7.25, 7.42], [2.42, 4.84, 9.61], [-0.0, 7.26, 9.62], [-0.0, 4.84, 9.49], [2.42, 7.26, 11.87], [4.84, 9.68, 12.48], [2.42, 7.26, 14.98], [0.0, 4.84, 15.59], [0.0, 7.26, 17.81], [2.42, 4.84, 17.81], [2.42, 7.26, 17.81], [0.0, 4.84, 20.02], [2.42, 7.26, 20.63], [0.0, 4.84, 23.13], [2.42, 7.26, 23.74], [-7.24, 9.66, 25.98], [-0.02, 7.23, 25.98], [0.01, 4.82, 25.73], [2.39, 7.21, 28.14], [-4.91, 14.26, 29.0], [0.0, 9.68, 6.88], [-2.42, 2.41, 7.42], [2.42, 9.68, 9.61], [-0.0, 12.1, 9.62], [-0.0, 9.68, 9.49], [-2.42, 2.42, 11.87], [-0.0, 4.84, 12.48], [-2.42, 2.42, 14.98], [0.0, 9.68, 15.59], [0.0, 12.1, 17.81], [2.42, 9.68, 17.81], [-2.42, 2.42, 17.81], [0.0, 9.68, 20.02], [-2.42, 2.42, 20.63], [0.0, 9.68, 23.13], [-2.42, 2.42, 23.74], [2.42, 9.68, 25.98], [-4.85, 2.45, 26.01], [-0.01, 9.68, 26.0], [-2.4, 2.4, 28.16], [0.26, 4.78, 29.09], [-5.2, 9.85, 46.88], [3.67, 7.43, 45.75], [2.87, 5.82, 43.6], [-4.39, 11.46, 43.6], [-5.2, 9.85, 41.45], [3.68, 7.43, 40.41], [-5.2, 9.85, 38.24], [3.67, 7.43, 37.2], [2.87, 5.82, 35.06], [-4.39, 11.46, 35.06], [-5.2, 9.86, 32.94], [3.71, 7.44, 31.75], [-3.58, 13.08, 46.88], [0.45, 0.98, 45.75], [4.48, 9.05, 43.6], [-7.62, 5.01, 43.6], [-3.58, 13.08, 41.45], [0.45, 0.98, 40.41], [-3.58, 13.08, 38.24], [0.45, 0.98, 37.2], [4.48, 9.04, 35.05], [-7.61, 5.01, 35.05], [-3.59, 13.06, 32.92], [0.44, 0.99, 31.8], [-6.81, 6.63, 46.88], [2.06, 4.21, 45.75], [1.26, 2.59, 43.6], [-6.0, 8.24, 43.6], [-6.81, 6.62, 41.45], [2.06, 4.21, 40.41], [-6.81, 6.63, 38.24], [2.06, 4.21, 37.2], [1.26, 2.59, 35.05], [-6.01, 8.24, 35.05], [-6.8, 6.64, 32.9], [2.06, 4.23, 31.75], [-1.97, 8.24, 46.88], [-2.78, 10.66, 45.75], [-3.58, 9.05, 43.6], [-1.17, 9.85, 43.6], [-1.97, 8.24, 41.45], [-2.78, 10.66, 40.41], [-1.97, 8.24, 38.24], [-2.78, 10.66, 37.2], [-3.58, 9.04, 35.05], [-1.17, 9.85, 35.05], [-1.99, 8.24, 32.9], [-2.79, 10.63, 31.75], [-0.36, 11.47, 46.88], [-6.0, 4.21, 45.75], [-1.97, 12.27, 43.6], [-4.39, 3.4, 43.6], [-0.36, 11.46, 41.45], [-6.0, 4.21, 40.41], [-0.36, 11.46, 38.24], [-6.0, 4.21, 37.2], [-1.97, 12.27, 35.05], [-4.39, 3.4, 35.06], [-0.35, 11.47, 32.92], [-6.0, 4.21, 31.79], [-3.58, 5.02, 46.88], [-4.39, 7.43, 45.75], [-5.2, 5.82, 43.6], [-2.78, 6.63, 43.6], [-3.58, 5.01, 41.45], [-4.39, 7.43, 40.41], [-3.58, 5.01, 38.24], [-4.39, 7.43, 37.2], [-5.2, 5.82, 35.05], [-2.78, 6.63, 35.05], [-3.58, 5.0, 32.93], [-4.41, 7.43, 31.73], [1.25, 6.63, 46.88], [0.45, 9.05, 45.75], [-0.36, 7.43, 43.6], [2.06, 8.24, 43.6], [1.26, 6.62, 41.45], [0.45, 9.04, 40.41], [1.25, 6.63, 38.24], [0.45, 9.04, 37.2], [-0.36, 7.43, 35.04], [2.06, 8.24, 35.05], [1.27, 6.62, 32.92], [0.45, 9.05, 31.8], [2.87, 9.85, 46.88], [-2.78, 2.6, 45.75], [1.26, 10.66, 43.6], [-1.17, 1.79, 43.6], [2.87, 9.85, 41.45], [-2.78, 2.59, 40.41], [2.87, 9.85, 38.24], [-2.78, 2.59, 37.2], [1.25, 10.66, 35.06], [-1.17, 1.79, 35.06], [2.87, 9.86, 32.93], [-2.78, 2.6, 31.78], [-0.36, 3.4, 46.88], [-1.16, 5.82, 45.75], [-1.97, 4.21, 43.6], [0.45, 5.01, 43.6], [-0.36, 3.4, 41.45], [-1.16, 5.82, 40.41], [-0.36, 3.4, 38.24], [-1.16, 5.82, 37.2], [-1.97, 4.21, 35.06], [0.45, 5.02, 35.05], [-0.38, 3.4, 32.94], [-1.16, 5.8, 31.77]], "relaxed_positions_A": [[-4.84, 4.85, 6.88], [-2.42, 7.25, 7.42], [-2.42, 4.84, 9.61], [-4.84, 7.26, 9.62], [-4.84, 4.84, 9.49], [-2.42, 7.26, 11.87], [0.0, 9.68, 12.48], [-2.42, 7.26, 14.98], [-4.84, 4.84, 15.59], [-4.84, 7.26, 17.81], [-2.42, 4.84, 17.81], [-2.42, 7.26, 17.81], [-4.84, 4.84, 20.02], [-2.42, 7.26, 20.63], [-4.84, 4.84, 23.13], [-2.42, 7.26, 23.74], [-2.4, 4.85, 26.02], [-4.83, 7.28, 25.94], [-4.83, 4.85, 25.98], [-2.43, 7.32, 28.14], [-0.05, 9.66, 28.71], [-4.84, 9.68, 6.88], [-2.42, 12.09, 7.42], [-2.42, 9.68, 9.61], [-4.84, 12.1, 9.62], [-4.84, 9.68, 9.49], [-2.42, 12.1, 11.87], [-4.84, 4.84, 12.48], [-2.42, 12.1, 14.98], [-4.84, 9.68, 15.59], [-4.84, 12.1, 17.81], [-2.42, 9.68, 17.81], [-2.42, 12.1, 17.81], [-4.84, 9.68, 20.02], [-2.42, 12.1, 20.63], [-4.84, 9.68, 23.13], [-2.42, 12.1, 23.74], [-2.44, 9.69, 25.93], [-4.85, 12.07, 25.98], [-4.84, 9.68, 25.68], [-2.45, 12.1, 28.13], [-4.89, 4.94, 28.81], [0.0, 0.01, 6.88], [-7.26, 7.25, 7.42], [-7.26, 4.84, 9.61], [-0.0, 2.42, 9.62], [-4.84, 14.52, 9.49], [-7.26, 7.26, 11.87], [-4.84, 9.68, 12.48], [-7.26, 7.26, 14.98], [0.0, 0.0, 15.59], [0.0, 2.42, 17.81], [-7.26, 4.84, 17.81], [-7.26, 7.26, 17.81], [0.0, 0.0, 20.02], [-7.26, 7.26, 20.63], [-9.68, 4.84, 23.13], [-7.26, 7.26, 23.74], [-7.26, 4.84, 25.96], [0.02, 2.42, 25.98], [-4.84, 14.5, 26.0], [-7.21, 7.25, 28.15], [-4.72, 9.58, 29.08], [0.0, 4.85, 6.88], [2.42, 7.25, 7.42], [2.42, 4.84, 9.61], [-0.0, 7.26, 9.62], [-0.0, 4.84, 9.49], [2.42, 7.26, 11.87], [4.84, 9.68, 12.48], [2.42, 7.26, 14.98], [0.0, 4.84, 15.59], [0.0, 7.26, 17.81], [2.42, 4.84, 17.81], [2.42, 7.26, 17.81], [0.0, 4.84, 20.02], [2.42, 7.26, 20.63], [0.0, 4.84, 23.13], [2.42, 7.26, 23.74], [-7.24, 9.67, 25.97], [-0.01, 7.24, 25.95], [0.01, 4.83, 25.84], [2.38, 7.22, 28.13], [-4.87, 14.44, 28.77], [0.0, 9.68, 6.88], [-2.42, 2.41, 7.42], [2.42, 9.68, 9.61], [-0.0, 12.1, 9.62], [-0.0, 9.68, 9.49], [-2.42, 2.42, 11.87], [0.0, 4.84, 12.48], [-2.42, 2.42, 14.98], [0.0, 9.68, 15.59], [0.0, 12.1, 17.81], [2.42, 9.68, 17.81], [-2.42, 2.42, 17.81], [0.0, 9.68, 20.02], [-2.42, 2.42, 20.63], [0.0, 9.68, 23.13], [-2.42, 2.42, 23.74], [2.42, 9.67, 25.95], [-4.84, 2.43, 25.98], [-0.01, 9.68, 26.01], [-2.39, 2.4, 28.12], [0.16, 4.85, 28.93], [-5.2, 9.86, 46.84], [3.67, 7.44, 45.71], [2.86, 5.83, 43.56], [-4.4, 11.47, 43.56], [-5.2, 9.86, 41.41], [3.67, 7.44, 40.37], [-5.2, 9.86, 38.2], [3.67, 7.44, 37.16], [2.86, 5.83, 35.01], [-4.39, 11.47, 35.01], [-5.21, 9.86, 32.9], [3.71, 7.44, 31.69], [-3.59, 13.09, 46.84], [0.44, 0.99, 45.71], [4.48, 9.05, 43.56], [-7.62, 5.02, 43.56], [-3.59, 13.08, 41.41], [0.44, 0.99, 40.37], [-3.59, 13.08, 38.2], [0.44, 0.99, 37.16], [4.48, 9.05, 35.01], [-7.62, 5.02, 35.0], [-3.59, 13.07, 32.87], [0.43, 0.99, 31.73], [-6.82, 6.64, 46.84], [2.05, 4.22, 45.71], [1.25, 2.6, 43.56], [-6.01, 8.25, 43.56], [-6.81, 6.63, 41.41], [2.06, 4.21, 40.37], [-6.82, 6.63, 38.2], [2.06, 4.21, 37.16], [1.25, 2.6, 35.0], [-6.01, 8.24, 35.01], [-6.82, 6.64, 32.85], [2.05, 4.24, 31.68], [-1.98, 8.25, 46.84], [-2.78, 10.67, 45.71], [-3.59, 9.05, 43.56], [-1.17, 9.86, 43.56], [-1.98, 8.24, 41.41], [-2.78, 10.66, 40.37], [-1.98, 8.24, 38.2], [-2.78, 10.66, 37.16], [-3.59, 9.05, 35.01], [-1.18, 9.85, 35.0], [-1.99, 8.24, 32.86], [-2.8, 10.63, 31.7], [-0.36, 11.47, 46.84], [-6.01, 4.22, 45.71], [-1.98, 12.28, 43.56], [-4.4, 3.41, 43.56], [-0.36, 11.47, 41.41], [-6.01, 4.21, 40.37], [-0.36, 11.47, 38.2], [-6.01, 4.21, 37.16], [-1.98, 12.28, 35.01], [-4.4, 3.41, 35.01], [-0.36, 11.48, 32.88], [-6.0, 4.22, 31.72], [-3.59, 5.02, 46.84], [-4.4, 7.44, 45.71], [-5.2, 5.83, 43.56], [-2.78, 6.63, 43.56], [-3.59, 5.02, 41.41], [-4.4, 7.44, 40.37], [-3.59, 5.02, 38.2], [-4.4, 7.44, 37.16], [-5.21, 5.83, 35.0], [-2.78, 6.63, 35.01], [-3.58, 5.01, 32.89], [-4.42, 7.44, 31.68], [1.25, 6.64, 46.84], [0.44, 9.05, 45.71], [-0.36, 7.44, 43.56], [2.05, 8.25, 43.56], [1.25, 6.63, 41.41], [0.44, 9.05, 40.37], [1.25, 6.63, 38.2], [0.44, 9.05, 37.16], [-0.36, 7.44, 35.0], [2.06, 8.24, 35.01], [1.26, 6.63, 32.87], [0.44, 9.06, 31.75], [2.86, 9.86, 46.84], [-2.78, 2.6, 45.71], [1.25, 10.67, 43.56], [-1.17, 1.79, 43.56], [2.86, 9.86, 41.41], [-2.78, 2.6, 40.37], [2.86, 9.86, 38.2], [-2.78, 2.6, 37.16], [1.25, 10.67, 35.01], [-1.17, 1.79, 35.01], [2.86, 9.86, 32.88], [-2.8, 2.61, 31.74], [-0.36, 3.41, 46.84], [-1.17, 5.83, 45.71], [-1.98, 4.21, 43.56], [0.44, 5.02, 43.56], [-0.36, 3.41, 41.41], [-1.17, 5.83, 40.37], [-0.36, 3.41, 38.2], [-1.17, 5.83, 37.16], [-1.98, 4.21, 35.01], [0.45, 5.02, 35.01], [-0.37, 3.41, 32.89], [-1.16, 5.8, 31.71]], "largest_force_eV_per_A": 0.022}, "notes_on_the_results": {"warnings": ["The slab of Sr₄As₂O carries a field, by which its levels are put 0.17 eV higher at the interface than in its middle. The values are less sure for that.", "ZrSiSe has few states at its Fermi level, which its faces, strain or doping can therefore move, and it's calculated without spin–orbit coupling."]}, "run_times": ["structure search with the learned potential PET-MAD and D3 (213 atoms): 193 s on 16 vCPUs (Intel Xeon).", "r²SCAN+rVV10 potentials and edges of a bulk crystal in our DFT code (7 atoms): 9 s on 16 vCPUs (Intel Xeon).", "HSE06 band edges of a bulk crystal in our DFT code (7 atoms): 8 s on 16 vCPUs (AMD EPYC).", "r²SCAN+rVV10 relaxation of a slab in our DFT code, 3 runs (105 to 213 atoms): 128 to 1,074 s each on 16 vCPUs (Intel Xeon).", "r²SCAN+rVV10 single point of a slab in our DFT code (213 atoms): 946 s on 60 vCPUs (Intel Xeon).", "r²SCAN+rVV10 single point of a slab in our DFT code, 2 runs (105 to 108 atoms): 168 to 300 s each on 16 vCPUs (Intel Xeon)."]}